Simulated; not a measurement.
{"formula": "Ba4HfS6", "space_group": "R-3c", "property": "lattice thermal conductivity", "of": {"temperature_K": 300}, "method": {"name": "the phonons' Boltzmann equation with three-phonon, four-phonon and isotope scattering, and wave-like tunnelling between branches, on forces from r²SCAN+rVV10", "program": "The DFT code, phono3py 4.13 and FourPhonon 1.3, with our own scripts for the force constants", "known_error": "In our test of r²SCAN near 300 K on 44 crystals that are bonded in three dimensions, it lay typically 13% above single crystals' measured values and 50% above polycrystals', and one in ten was off by a factor of 2."}, "notes": ["The crystal is taken as perfectly ordered, and any mixing of its elements on one kind of site, as in a solid solution, would usually lower the conductivity, and greatly if their masses differ widely.", "The conductivity is a mean over directions, for the perfect lattice as it is at 0 K, whether or not that survives to this temperature.", "The force constants were fitted to the forces in 64 randomly displaced supercells, with Born charges found by perturbation theory with r²SCAN.", "The strongest bonds set the cubic forces' share, which says little of a loosely held atom.", "The carriers' medians are weighted by the heat that each mode carries, and that of the free path needn't be the product of the other two. These medians follow whichever modes still carry the heat, so more scattering can raise them.", "Branches are counted from the lowest at each wavevector.", "The phonons' mesh has 375 wavevectors, and a listed mode's share of the heat is that of all its equivalent wavevectors together. The modes nearest Γ also stand for the longer waves that the mesh misses, so their shares, and those of the lowest frequencies, depend on the mesh.", "Tunnelling between branches is in the conductivity, and is left out of the shares of the heat and of the medians.", "An element's sites are numbered in the order in which the structure lists them.", "Wavevectors q are in the reciprocal axes of the conventional cell.", "The values leave out spin–orbit coupling.", "The remaining notes are on the crystal's structure and ground state.", "The gap in r²SCAN+rVV10 is typically 20 to 30% too narrow, by our tests."], "structure": {"cell": {"a": 11.99, "c": 14.952}, "sites": [["Ba", "6a", 0, 0, 0.25], ["Ba", "18e", 0.3721, 0, 0.25], ["Hf", "6b", 0, 0, 0], ["S", "36f", 0.0264, 0.1868, 0.4003]], "relaxed_in": "r²SCAN+rVV10", "starting_structure": "a guess, made by putting other elements into another crystal's structure, and relaxing or resizing it with learned potentials"}, "values": {"conductivity_W_per_m_K": 1.7, "conductivity_by_axis_W_per_m_K": {"a": 1.6, "b": 1.6, "c": 2.1}, "isotopically_pure_conductivity_W_per_m_K": 1.7, "conductivity_in_100_nm_grains_W_per_m_K": 1.2, "conductivity_by_axis_within_one_100_nm_grain_W_per_m_K": {"a": 1.1, "b": 1.1, "c": 1.5}, "frequency_below_which_heat_is_carried_in_100_nm_grains_cm-1": {"50%": 45, "90%": 110}, "percent_of_heat_by_the_lowest_three_branches_in_100_nm_grains": 55, "lattice_thermal_diffusivity_mm2_per_s": 1.3, "isochoric_heat_capacity_MJ_per_m3_K": 1.39, "heat_carriers": {"median_free_path_nm": 36, "median_speed_km_per_s": 2.2, "median_lifetime_ps": 13, "percent_of_heat_capacity_that_carries_half_the_heat": 0.56}, "frequency_below_which_heat_is_carried_cm-1": {"50%": 33, "90%": 94}, "percent_of_heat_by_frequency_cm-1": {"0 to 20": 19, "20 to 40": 37, "40 to 60": 23, "60 to 80": 7, "80 to 100": 5, "100 to 120": 3, "120 to 140": 1, "over 140": 5}, "percent_of_heat_by_branch": {"1": 19, "2": 24, "3": 24, "4": 8, "5": 6, "6": 2, "7 to 66": 18}, "modes_that_carry_the_most_heat": [{"branch": 3, "at": "q = (1/5, 0, 0)", "equivalent_wavevectors": 6, "frequency_cm-1": 26, "speed_km_per_s": 3.9, "lifetime_ps": 33, "percent_of_heat": 6.9}, {"branch": 3, "at": "q = (0, 0, 1/5)", "equivalent_wavevectors": 2, "frequency_cm-1": 21, "speed_km_per_s": 4.7, "lifetime_ps": 76, "percent_of_heat": 5.2}, {"branch": 3, "at": "q = (1/5, 0, 1/5)", "equivalent_wavevectors": 6, "frequency_cm-1": 33, "speed_km_per_s": 4.1, "lifetime_ps": 22, "percent_of_heat": 4.0}, {"branch": 1, "at": "q = (1/5, 0, 0)", "equivalent_wavevectors": 6, "frequency_cm-1": 14, "speed_km_per_s": 2.2, "lifetime_ps": 53, "percent_of_heat": 3.5}, {"branch": 3, "at": "q = (0, 1/5, 1/5)", "equivalent_wavevectors": 6, "frequency_cm-1": 33, "speed_km_per_s": 4.1, "lifetime_ps": 18, "percent_of_heat": 3.3}, {"branch": 2, "at": "q = (0, 1/5, 1/5)", "equivalent_wavevectors": 6, "frequency_cm-1": 20, "speed_km_per_s": 2.4, "lifetime_ps": 52, "percent_of_heat": 3.2}, {"branch": 2, "at": "q = (1/5, 0, 0)", "equivalent_wavevectors": 6, "frequency_cm-1": 16, "speed_km_per_s": 2.5, "lifetime_ps": 37, "percent_of_heat": 3.2}, {"branch": 2, "at": "q = (1/5, 0, 1/5)", "equivalent_wavevectors": 6, "frequency_cm-1": 20, "speed_km_per_s": 2.4, "lifetime_ps": 47, "percent_of_heat": 3.0}], "heat_capacity_weighted_anharmonic_linewidth_percent_of_frequency": 2.5, "cubic_forces_at_classical_thermal_displacements_percent_of_harmonic": 17, "four_phonon_percent_of_heat_carrying_phonons_scattering": 4, "tunnelling_percent_of_conductivity": 11}, "ground_state": {"method": "r²SCAN+rVV10", "program": "dft", "energy_above_hull_meV_per_atom": 0, "magnetic_order": "none"}, "notes_on_the_results": {"notes": ["The conductivity would be 4% higher without four-phonon scattering, and unchanged in the relaxation-time approximation.", "Our own correction for the longest sound waves, which phono3py's mesh samples poorly, gives 14% of the conductivity.", "The grains' walls are taken to scatter every phonon. The conductivity in grains includes 0.18 W/(m K) of tunnelling, which was calculated again with the walls' scattering added to the modes' widths. The values by axis within one grain include tunnelling.", "Tunnelling isn't calculated again for the mean values without four-phonon scattering and with one isotope of each element, but is held at 0.18 W/(m K).", "By the fitted force constants, the lowest optical mode at Γ is 44 cm⁻¹, with 85% of its kinetic energy on Ba (58% on Ba1 and 27% on Ba2) and 15% on S; and the lowest mode of the waves that double the cell, at q = (1/2, 0, 1/2), is 40 cm⁻¹, moving the atoms mostly perpendicular to c, with 73% of its kinetic energy on Ba (43% on Ba2 and 30% on Ba1), 15% on S and 12% on Hf. A mode can be low because its atoms are heavy, so these shares needn't show which atom is held most loosely.", "A separate calculation of its harmonic spectrum, by frozen waves, found no imaginary mode at its own wavevectors."]}, "run_times": {"this_property": ["Drawing of randomly displaced supercells: 2 s on 4 vCPUs (AMD EPYC).", "r²SCAN+rVV10 single point, 68 runs: from 8 s (66 atoms, 4 k-points) to 62 s (110 atoms, 2×2×2 k-mesh) on 16 vCPUs (AMD EPYC), summing to 27 min.", "r²SCAN DFPT permittivity and Born charges with their ground state (22 atoms, 32 k-points, further k-points of its own for the field's response): 25 s on 16 vCPUs (AMD EPYC).", "phono3py and FourPhonon, phonon Boltzmann transport with three-phonon scattering and randomly sampled four-phonon processes, after a fit of force constants to given forces (22 atoms, 375 three-phonon q-points): 5.2 min on 16 vCPUs (AMD EPYC).", "Together these used 8.7 vCPU-hours."]}}